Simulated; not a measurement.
{"reaction": "WF6 + B(OH)(OSiH3)2 → W(OB(OSiH3)2)F5 + HF", "site": "B(OH)(OSiH3)2 stands for boron's hydroxyl. The surface is silica.", "what": "Exchange. It breaks W–F and H–O, and makes W–O and H–F.", "about": "In area-selective deposition, unwanted growth often starts at a few sites or flaws of the surface that should stay bare. This is one first reaction at such a site, of a precursor, a fragment of one, an inhibitor, a co-reactant or a by-product. The second reactant is a small molecule that stands for one site of a surface, and its other groups only cap the bonds that would go on into the solid. It's free in the gas, so it lacks the solid's stiffness, crowding and neighbouring sites, and a cap that bends round and binds can set a value or a trend. Each molecule is taken as a monomer, though some dimerise, as many of Al's do. The entropies and rates are those of two free molecules, so they don't give a chance of sticking to a surface. The reaction was listed by rule, so the same pair may react faster in another way, and its molecules may never have been made. A complex may be held by a cap, and needn't be the lowest. Formulas show which atoms were joined at the start, and no multiple bonds.", "method": {"program": "PySCF 2.15.1, in Gaussian basis sets with density fitting. Elements beyond Kr have scalar-relativistic core potentials, and lighter ones no relativity.", "search": "The learned potential OrbMol-v2 searched each molecule's shapes, conformers and spins. It sought the path from random guesses with the bonds half made, and by drawing the free molecules together, and followed each saddle down on both sides. Isomers of one complex are taken to interconvert freely.", "structures": "The lowest few forms of each molecule and the lowest path's saddles were relaxed in ωB97X-D3(BJ), in def2-TZVP with def2-SVP on C and H. So were that path's intermediates, and the reactants' complex and the deepest one where the potential binds them by over 34 kJ/mol, in one whole spin. That functional also gave the harmonic vibrations (by finite differences), the dipoles, the Mayer bond orders and the Hirshfeld charges, whose free atoms are spherical, spin-restricted Hartree–Fock ones.", "energies": "Single points on those structures in def2-TZVPD, with no counterpoise correction. ωB97M-V is the main method, and each molecule has the spin that is lowest in it. Open shells are unrestricted, and so is a singlet saddle, pair's complex or molecule with a partly filled d shell, where ωB97X-D3(BJ) finds that lower. Those states were tested for stability only in that functional, from which the others start. The d⁰ molecules of Cr, Ru and Os were tested too, unless a doubt says otherwise, but are taken as open shells only where all four functionals prefer that by 8 kJ/mol or more, since exact exchange favours it. Other singlet molecules are restricted and untested. r²SCAN has no exact exchange, and usually puts barriers too low. Spin–orbit coupling is left out, but for the levels of free O, OH and halogen atoms, which are from separate first-order PBE0 runs in our DFT code.", "thermal_terms": "Ideal gases at 1 bar, of rigid rotors with unscaled harmonic vibrations, each in one conformer. The entropy of modes under about 100 cm⁻¹ is damped by Grimme's formula. All the methods share these terms.", "rates": "Transition-state theory from the free reactants over each saddle, with Eckart's tunnelling. That is in series with their meeting, as hard spheres 5 Å across, and with the products' parting, by detailed balance with such a meeting (or for a single product, with its falling apart at kT/h). They're forward rates, in the limit of high pressure, with any complex in a steady state. An error of 10 kJ/mol changes one eightfold at 300 °C. The shared entropies' error can be tenfold too, and isn't in the spread."}, "known_errors": ["Against measurements on small molecules, ωB97M-V missed three of our five marks. Its reaction enthalpies are off by 7 kJ/mol on average (8%) in 27 cases with no transition metal, which passed, and by 20 (24%) in 14 with one, which missed. Its 16 rates of abstraction are off threefold on average, which passed. Its 12 other rates are off twentyfold, and their changes between like cases by 106%, which missed. The worst are its only two of transition metals: Ti(NMe2)4 with NH3 is ten million times too slow, for no known reason, and Fe(CO)4 with H2, which changes spin, 20,000 times too fast. Its 20 activation energies are off by 7 kJ/mol (42%), which missed. In that order CCSD(T), which lacks that Ti case, is off by 6%, 16%, elevenfold, eightfold and 21%. Four more cases have no calculated rate. Nearly all the rates are of silanes and germanes, and none is of Mo, W, Ru, Rh or Ir, nor of an exchange between centres, a silylation, an addition to an oxo or a transfer of O.", "In 47 random cases with a rate, most of them small, a separate search from other random starts gave one over ten times higher in 1 (2%), by 300,000 times, and over ten times lower in 2.", "DFT refines only the potential's lowest saddle for a stage, unless that fails. ", "No site's model was checked against a measurement on a surface. So a small difference between two sites may be chance."], "molecules": {"WF6": {"spin": "singlet", "reacting_bonds": ["W–F 1.84 Å, order 1.09"], "charges_e": ["W +0.99"], "dipole_D": 0.0, "symmetry_number": 24}, "B(OH)(OSiH3)2": {"spin": "singlet", "reacting_bonds": ["H–O 0.96 Å, order 0.91"], "dipole_D": 0.68, "symmetry_number": 1}, "W(OB(OSiH3)2)F5": {"spin": "singlet", "reacting_bonds": ["W–O 1.82 Å, order 1.27"], "charges_e": ["W +0.97"], "dipole_D": 3.97, "symmetry_number": 1}, "HF": {"spin": "singlet", "reacting_bonds": ["H–F 0.93 Å, order 0.97"], "dipole_D": 1.9, "symmetry_number": 1}}, "reaction_enthalpy_at_298_K_kJ_mol": {"ωB97M-V": 12.7, "PW6B95-D3(BJ)": 4.4, "PBE0-D3(BJ)": 7.5, "r²SCAN-D4": 17.4, "range": "13.0 kJ/mol, 124% of their mean size", "signs": "agree"}, "of_which_zero_point_kJ_mol": -8.6, "reaction_entropy_at_298_K_J_mol_K": 0.0, "ωB97M-V_reaction_free_energy_at_1_bar_kJ_mol": {"100 °C": 13.7, "200 °C": 15.0, "300 °C": 16.4, "400 °C": 17.8}, "paths": [{"whole_spin": "singlet", "tries": 176, "path": "The lowest found. A lower one may exist.", "stages": [{"saddle_between": "the reactants' complex and the products' complex, by descents on the potential, whose saddle is like this one", "imaginary_mode_cm-1": "367i", "enthalpy_over_the_free_reactants_at_298_K_kJ_mol": {"ωB97M-V": 79.3, "PW6B95-D3(BJ)": 77.3, "PBE0-D3(BJ)": 80.2, "r²SCAN-D4": 71.6, "range": "8.6 kJ/mol, 11% of their mean size", "signs": "agree"}, "of_which_zero_point_kJ_mol": -3.2, "entropy_at_298_K_J_mol_K": -173.1, "parting": ["W–F 2.22 Å, order 0.46", "H–O 1.29 Å, order 0.31"], "forming": ["W–O 2.02 Å, order 0.77", "H–F 1.07 Å, order 0.62"], "charge_on_the_first_reactants_atoms_e": -0.02, "structure_Å": "W 0.00 0.00 0.00; F 1.64 0.50 0.68; F -0.49 1.23 1.28; F -0.66 -1.25 1.17; F -2.16 0.46 -0.23; F 0.16 1.31 -1.27; F 1.18 -1.33 -0.58; O -1.02 -0.94 -1.46; H -2.04 -0.28 -1.00; B -0.97 -2.09 -2.26; O -2.08 -2.86 -2.28; Si -2.33 -4.24 -3.17; H -3.70 -4.70 -2.85; H -2.22 -3.93 -4.62; H -1.34 -5.27 -2.79; O 0.11 -2.39 -3.02; Si 1.56 -1.72 -3.46; H 2.66 -2.44 -2.77; H 1.67 -1.91 -4.93; H 1.58 -0.28 -3.14"}]}], "rates": {"°C": [100, 200, 300, 400], "log10_rate_constant_cm3_per_molecule_and_s": {"ωB97M-V": [-26.6, -24.2, -22.6, -21.5], "PW6B95-D3(BJ)": [-26.3, -24.0, -22.4, -21.3], "PBE0-D3(BJ)": [-26.8, -24.3, -22.7, -21.6], "r²SCAN-D4": [-25.6, -23.4, -21.9, -20.9], "range": [1.2, 0.9, 0.8, 0.7]}, "ωB97M-V_log10_chance_per_collision": [-17.0, -14.7, -13.1, -12.0], "ωB97M-V_limited_at_300_°C_by": "a saddle", "ωB97M-V_tunnelling_factor_at_the_highest_saddle": [1.1, 1.1, 1.0, 1.0]}, "run_times": ["search over shapes, conformers and spins, with the learned potential OrbMol-v2, 4 runs (2 to 18 atoms): 12 to 177 s each on 4 vCPUs (AMD EPYC, Intel Xeon).", "ωB97X-D3(BJ) relaxations and vibrations, and single points in four functionals, in PySCF, 2 runs (7 to 13 atoms): 278 to 347 s each on 8 vCPUs (AMD EPYC).", "ωB97X-D3(BJ) relaxations and vibrations, and single points in four functionals, in PySCF (18 atoms): 1,705 s on 32 vCPUs (AMD EPYC).", "ωB97X-D3(BJ) relaxations and vibrations, and single points in four functionals, in PySCF (2 atoms): 10 s on 4 vCPUs (AMD EPYC).", "search for a reaction's path, with the learned potential OrbMol-v2, 2 runs (20 atoms): 714 to 819 s each on 16 vCPUs (AMD EPYC).", "ωB97X-D3(BJ) saddle search and vibrations, and single points in four functionals, in PySCF (20 atoms): 1,483 s on 32 vCPUs (AMD EPYC)."]}